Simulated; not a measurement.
{"formula": "Ra2InO3Br", "space_group": "P4/nmm", "property": "Bader charges", "method": {"name": "r²SCAN, with Bader's analysis of the density", "program": "our DFT code", "known_error": "In our tests on over 100 crystals, our DFT code's and VASP's mean charges of an element differed by 0.01 e in the median, and by about 0.3 e at most, in perchlorates, where our DFT code's match a calculation with all the electrons."}, "notes": ["A Bader charge is not an oxidation state: in a salt it's usually smaller, and in an alloy it also counts how the atoms share the space.", "Our own script averages the atoms' charges, and gives any maximum of the density on a bond between two like atoms of a non-metal or metalloid to those atoms.", "The values leave out spin–orbit coupling.", "The remaining notes are on the crystal's structure and ground state.", "Nearly all the compounds of Ra from which the hull is built are copies of like elements' compounds, so a missing competing phase is likelier than usual.", "The gap of an oxide of Zn, Cd, In or tetravalent Sn in r²SCAN is often half the real one."], "structure": {"origin_choice": 2, "cell": {"a": 4.318, "c": 16.103}, "sites": [["Ra", "2c", 0.25, 0.25, 0.0916], ["Ra", "2c", 0.25, 0.25, 0.3383], ["In", "2c", 0.25, 0.25, 0.7955], ["O", "2c", 0.25, 0.25, 0.9251], ["O", "4f", 0.75, 0.25, 0.2262], ["Br", "2c", 0.25, 0.25, 0.576]], "relaxed_in": "r²SCAN", "starting_structure": "a guess, made by putting other elements into another crystal's structure, with its cell estimated from like compounds, by learned potentials and a fit to DFT's volumes"}, "values": {"mean_charges_e": {"Ra": 1.58, "In": 1.82, "O": -1.4, "Br": -0.78}, "mean_basin_volumes_Å3": {"Ra": 27.6, "In": 12.9, "O": 15.4, "Br": 35.7}}, "ground_state": {"method": "r²SCAN", "program": "our DFT code", "energy_above_hull_meV_per_atom": 0, "magnetic_order": "none"}, "run_times": {"this_property": ["Our DFT code, r²SCAN single point with Bader charges (14 atoms, 144 k-points): 39 s on 4 vCPUs (Intel Xeon)."]}}